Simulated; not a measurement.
{"series": "Ordered monolayers: R = 11-hydroxyundecyl; bare Au(111); 4.58 molecules per nm²", "what_changes": "the head", "about": "These values are gathered from the members' own records, and the series may have further members that aren't given here. A pair of members is compared in the methods that have both. The methods disagree on it if two put it in opposite orders, each by more than any stated margin, and it's otherwise too close to tell if one is within that margin. Signs are counted likewise. A percentage is null where the mean size is within the margin. Agreement between methods doesn't show that they're right.", "quantities": [{"quantity": "the energy of the equation, per molecule, in eV", "methods_and_checks": ["Plane-wave PAW DFT in VASP 6.6.1, at 0 K with no vibrations. rev-vdW-DF2 relaxed the structures, and r²SCAN+rVV10, optB88-vdW and BEEF-vdW are single points on those. These calculations missed our marks against measured monolayers, as their changes of work function are off by 69 to 87%, mostly too negative, and their energies are unchecked. A second, harder search of 55 random layers found a packing over 0.1 eV lower for 3 of them, by up to 0.3 eV (16%). It moved their changes of work function, which depend strongly on the packing, by about 0.14 eV (12%) on average, and by up to 1.6 eV."], "members": [{"member": "R–COOH → RCOO* + ½ H₂", "rev-vdW-DF2": -0.67, "r²SCAN+rVV10": -0.77, "optB88-vdW": -1.16, "BEEF-vdW": -0.24}, {"member": "R–PO(OH)₂ → RPO₃H* + ½ H₂", "rev-vdW-DF2": -1.39, "r²SCAN+rVV10": -1.58, "optB88-vdW": -1.91, "BEEF-vdW": -0.72}, {"member": "R–SH → RS* + ½ H₂", "rev-vdW-DF2": -1.51, "r²SCAN+rVV10": -1.59, "optB88-vdW": -1.87, "BEEF-vdW": -0.77}], "agreement": {"margin": 0.1, "all methods": {"on_each_member's_sign": {"agree": 3, "disagree": 0}, "on_each_pair's_order": {"agree": 2, "disagree": 0, "too_close_to_tell": 1}}, "r²SCAN+rVV10 against rev-vdW-DF2": {"on_each_member's_sign": {"agree": 3, "disagree": 0}, "on_each_pair's_order": {"agree": 2, "disagree": 0, "too_close_to_tell": 1}, "mean_difference": -0.123, "mean_absolute_difference_as_percent_of_the_mean_size": 10.4, "mean_absolute_difference_in_changes_between_members_as_percent_of_their_mean_size": 13.1}, "optB88-vdW against rev-vdW-DF2": {"on_each_member's_sign": {"agree": 3, "disagree": 0}, "on_each_pair's_order": {"agree": 2, "disagree": 0, "too_close_to_tell": 1}, "mean_difference": -0.457, "mean_absolute_difference_as_percent_of_the_mean_size": 38.4, "mean_absolute_difference_in_changes_between_members_as_percent_of_their_mean_size": 19.0}, "BEEF-vdW against rev-vdW-DF2": {"on_each_member's_sign": {"agree": 3, "disagree": 0}, "on_each_pair's_order": {"agree": 2, "disagree": 0, "too_close_to_tell": 1}, "mean_difference": 0.613, "mean_absolute_difference_as_percent_of_the_mean_size": 51.5, "mean_absolute_difference_in_changes_between_members_as_percent_of_their_mean_size": 36.9}}}, {"quantity": "the change of work function, in eV", "methods_and_checks": ["Plane-wave PAW DFT in VASP 6.6.1, at 0 K with no vibrations. rev-vdW-DF2 relaxed the structures, and r²SCAN+rVV10, optB88-vdW and BEEF-vdW are single points on those. These calculations missed our marks against measured monolayers, as their changes of work function are off by 69 to 87%, mostly too negative, and their energies are unchecked. A second, harder search of 55 random layers found a packing over 0.1 eV lower for 3 of them, by up to 0.3 eV (16%). It moved their changes of work function, which depend strongly on the packing, by about 0.14 eV (12%) on average, and by up to 1.6 eV."], "members": [{"member": "R–COOH → RCOO* + ½ H₂", "rev-vdW-DF2": -0.53, "r²SCAN+rVV10": -0.39, "optB88-vdW": -0.46, "BEEF-vdW": -0.25}, {"member": "R–PO(OH)₂ → RPO₃H* + ½ H₂", "rev-vdW-DF2": -0.92, "r²SCAN+rVV10": -0.77, "optB88-vdW": -0.87, "BEEF-vdW": -0.65}, {"member": "R–SH → RS* + ½ H₂", "rev-vdW-DF2": -1.95, "r²SCAN+rVV10": -1.86, "optB88-vdW": -1.9, "BEEF-vdW": -1.7}], "agreement": {"margin": 0.3, "all methods": {"on_each_member's_sign": {"agree": 2, "disagree": 0, "too_close_to_tell": 1}, "on_each_pair's_order": {"agree": 3, "disagree": 0}}, "r²SCAN+rVV10 against rev-vdW-DF2": {"on_each_member's_sign": {"agree": 3, "disagree": 0}, "on_each_pair's_order": {"agree": 3, "disagree": 0}, "mean_difference": 0.127, "mean_absolute_difference_as_percent_of_the_mean_size": 11.2, "mean_absolute_difference_in_changes_between_members_as_percent_of_their_mean_size": 4.2}, "optB88-vdW against rev-vdW-DF2": {"on_each_member's_sign": {"agree": 3, "disagree": 0}, "on_each_pair's_order": {"agree": 3, "disagree": 0}, "mean_difference": 0.0567, "mean_absolute_difference_as_percent_of_the_mean_size": 5.0, "mean_absolute_difference_in_changes_between_members_as_percent_of_their_mean_size": 1.4}, "BEEF-vdW against rev-vdW-DF2": {"on_each_member's_sign": {"agree": 2, "disagree": 0, "too_close_to_tell": 1}, "on_each_pair's_order": {"agree": 3, "disagree": 0}, "mean_difference": 0.267, "mean_absolute_difference_as_percent_of_the_mean_size": 23.5, "mean_absolute_difference_in_changes_between_members_as_percent_of_their_mean_size": 2.1}}}]}